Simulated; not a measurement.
{"material": "P4/nmm ThOS(001) on P2₁/m HfSe₃(001)", "family": "junctions of semiconductors and insulators", "design": {"substrate": "HfSe3", "film": "ThOS", "fit": 1}, "method": "One abrupt interface between two stoichiometric slabs in vacuum, at 0 K, with the film strained to the substrate. Indices are on the axes of each space group's standard setting. Each crystal was relaxed beforehand in r²SCAN+rVV10 in VASP. The learned potential PET-MAD ranked its faces and endings, and with D3 chose the arrangement, and but for magnetic metals and some other magnets set the film's thinning and inner displacements and each slab's far face, which DFT holds as they are. r²SCAN+rVV10 in our DFT code (PAW, 480 eV, dipole correction) relaxed up to 6 Å on each side of the interface, and the same atoms of each slab alone, for up to three pairs of endings. The values are those of the pair with the highest work of separation less the cost of its two cuts, which is the potential's less what the bare slabs gain in DFT. Band edges are those of the unstrained bulk crystals in HSE06, plus any spin–orbit shift from r²SCAN in VASP, lined up by the atoms' potentials in each slab's middle, and followed to the interface along any field there.", "check_against_measurements": {"summary": "The valence offsets were compared with published measurements on 103 pairs, whatever face was measured, and the conduction offsets on 40, many of them derived from measured gaps. They were 0.91 and 0.93 eV off (root mean square). Half of the valence offsets were within 0.38 eV, but 19 missed by over 1 eV, and the worst by 3.9 eV. Sorted afterwards, those with a face that is said to be made neutral by a partly filled plane, or with a warning of a field, did no better than predicting no change, and those with a gap of over 6 eV were about 1.2 eV off. The work and the dipole are unchecked. About a fifth of the library was added after this comparison: most of its magnets, ordered alloys and semimetals, every crystal of over 24 atoms, and those with Pr, Nd or a noble gas.", "properties": {"valence offset": {"bar": "missed, with a mean error in a change of 0.92 eV, against a bar of 0.35 and 1.76 for predicting no change", "least_change_taken_as_resolved": "0.95 eV"}, "conduction offset": {"bar": "missed, with a mean error in a change of 0.70 eV, against a bar of 0.35 and 1.42 for predicting no change", "least_change_taken_as_resolved": "0.95 eV"}}}, "warnings": ["Nothing tests how far the two crystals would react in time, or whether this interface could be grown. Other faces, endings or oxygen contents can give very different values."], "substrate": {"formula": "HfSe3", "space_group": "P2_1/m", "lattice_lengths_A": [5.377, 3.723, 9.495], "face": "(001)", "cells_in_the_ending": 1, "outer_planes_before_relaxing": "Se₂, Hf at 1.6 Å, Se at 2.6 Å", "on_the_relaxed_bare_face": "each element's outermost atom lies at a depth of 0.0 Å for Se and 1.6 Å for Hf", "hse06_gap_eV": 0.83, "r2scan_rvv10_gap_without_spin_orbit_coupling_eV": 0.45, "spin_orbit_coupling_included": true, "bare_ionisation_energy_eV": 5.65, "bare_electron_affinity_eV": 4.82}, "film": {"formula": "ThOS", "space_group": "P4/nmm", "lattice_lengths_A": [3.967, 3.967, 6.753], "face": "(001)", "cells_in_the_ending": 1, "outer_planes_before_relaxing": "S, Th at 1.1 Å, O₂ at 2.4 Å", "on_the_relaxed_bare_face": "each element's outermost atom lies at a depth of 0.0 Å for S, 1.2 Å for Th and 2.6 Å for O", "note": "The lattice lengths are the unstrained crystal's, and the bare levels the strained film's.", "hse06_gap_eV": 1.85, "r2scan_rvv10_gap_without_spin_orbit_coupling_eV": 1.46, "spin_orbit_coupling_included": true, "bare_ionisation_energy_eV": 6.75, "bare_electron_affinity_eV": 4.91}, "fit": "4 cells of ThOS(001) on 3 of HfSe₃(001), with [110] along [100], in 60.1 Å² and 168 atoms; the film is strained by −0.4% and −4.2% in the plane and +2.5% along its normal", "values": {"valence_offset_eV": -0.85, "conduction_offset_eV": 0.17, "work_of_separation_J_per_m2": 0.29, "shortest_distance_across_A": 3.4, "interface_dipole_eV": 0.26, "alignment": "straddling (type I), with the lower conduction edge in HfSe₃ and the higher valence edge in HfSe₃"}, "standard_errors": {}, "definitions": {"valence_offset_eV": "The film's valence edge less the substrate's.", "conduction_offset_eV": "The film's conduction edge less the substrate's.", "work_of_separation_J_per_m2": "The energy to part the interface into two relaxed slabs, with the film still strained.", "shortest_distance_across_A": "The shortest distance between an atom of the substrate and one of the film.", "interface_dipole_eV": "How far joining raises the film's levels against the substrate's, from where a common vacuum level puts them."}, "search": ["the learned potential PET-MAD, with D3's dispersion, relaxed 32 placings, and has a work of separation of 0.29 J/m² for this one", "HfSe₃ ends, before relaxing and in one cell of its face, in Se₂, Hf at 1.6 Å, Se at 2.6 Å", "ThOS ends, before relaxing and in one cell of its face, in S, Th at 1.1 Å, O₂ at 2.4 Å"], "other_endings": [], "bonding": "shortest distance across 3.40 Å (S–Se, the film's atom first); contacts within 1.17 times their covalent radii and 0.7 Å of both atoms' shortest: none", "structure": {"cell_A": [[0.0, 5.377, 0.0], [-11.169, 0.0, 0.0], [0.0, 0.0, 67.2]], "symbols": "Se Se Hf Se Se Hf Se Se Se Se Hf Se Se Hf Se Se Se Se Hf Se Se Hf Se Se Se Se Hf Se Se Hf Se Se Se Se Hf Se Se Hf Se Se Se Se Hf Se Se Hf Se Se Se Se Hf Se Se Hf Se Se Se Se Hf Se Se Hf Se Se Se Se Hf Se Se Hf Se Se S Th O O Th S S Th O O Th S S Th O O Th S S Th O O Th S S Th O O Th S S Th O O Th S S Th O O Th S S Th O O Th S S Th O O Th S S Th O O Th S S Th O O Th S S Th O O Th S S Th O O Th S S Th O O Th S S Th O O Th S S Th O O Th S", "substrate_atoms": 72, "positions_from_the_learned_potential_A": [[-6.51, 5.16, 6.59], [-6.52, 2.14, 6.61], [-4.66, 0.96, 8.21], [-4.65, 3.65, 9.2], [-6.52, 0.96, 10.18], [-6.52, 3.65, 11.17], [-4.65, 2.45, 12.76], [-4.65, 4.82, 12.8], [-6.52, 1.01, 16.01], [-6.52, 3.38, 16.04], [-4.65, 2.18, 17.64], [-4.65, 4.88, 18.61], [-6.52, 2.18, 19.6], [-6.52, 4.88, 20.58], [-4.65, 3.68, 22.18], [-4.65, 0.67, 22.21], [-6.52, 2.24, 25.42], [-6.52, 4.61, 25.45], [-4.65, 3.42, 27.05], [-4.66, 0.74, 28.03], [-6.51, 3.42, 29.03], [-6.51, 0.76, 30.01], [-4.69, 4.85, 31.48], [-4.58, 1.81, 31.77], [-2.79, 5.16, 6.59], [-2.8, 2.14, 6.61], [-0.93, 0.96, 8.21], [-0.93, 3.65, 9.2], [-2.79, 0.96, 10.18], [-2.79, 3.65, 11.17], [-0.93, 2.45, 12.76], [-0.93, 4.82, 12.8], [-2.79, 1.01, 16.01], [-2.79, 3.38, 16.04], [-0.93, 2.18, 17.64], [-0.93, 4.88, 18.61], [-2.79, 2.18, 19.6], [-2.79, 4.88, 20.58], [-0.93, 3.68, 22.18], [-0.93, 0.67, 22.21], [-2.79, 2.24, 25.42], [-2.79, 4.61, 25.45], [-0.93, 3.42, 27.05], [-0.93, 0.71, 28.03], [-2.79, 3.41, 29.02], [-2.79, 0.71, 30.0], [-0.93, 5.03, 31.81], [-0.93, 1.99, 31.43], [-10.24, 5.16, 6.59], [-10.24, 2.14, 6.61], [-8.38, 0.96, 8.21], [-8.38, 3.65, 9.2], [-10.24, 0.96, 10.18], [-10.24, 3.65, 11.17], [-8.38, 2.45, 12.76], [-8.38, 4.82, 12.8], [-10.24, 1.01, 16.01], [-10.24, 3.38, 16.04], [-8.38, 2.18, 17.64], [-8.38, 4.88, 18.61], [-10.24, 2.18, 19.6], [-10.24, 4.88, 20.58], [-8.38, 3.68, 22.18], [-8.38, 0.67, 22.21], [-10.24, 2.24, 25.42], [-10.24, 4.61, 25.45], [-8.38, 3.42, 27.05], [-8.37, 0.74, 28.04], [-10.24, 3.41, 29.02], [-10.23, 0.7, 30.01], [-8.31, 4.86, 31.51], [-8.47, 1.83, 31.75], [-9.38, 2.07, 60.61], [-6.59, 2.07, 59.45], [-7.98, 0.73, 58.08], [-7.98, 3.41, 58.08], [-9.38, 2.07, 56.7], [-6.59, 2.07, 55.58], [-9.38, 2.07, 53.68], [-6.59, 2.07, 52.56], [-7.98, 0.73, 51.17], [-7.99, 3.41, 51.17], [-9.38, 2.07, 49.79], [-6.59, 2.07, 48.66], [-9.38, 2.07, 46.77], [-6.59, 2.07, 45.64], [-7.98, 0.73, 44.25], [-7.99, 3.41, 44.25], [-9.38, 2.07, 42.87], [-6.59, 2.07, 41.74], [-9.38, 2.07, 39.85], [-6.59, 2.07, 38.74], [-7.98, 0.73, 37.35], [-7.98, 3.41, 37.35], [-9.38, 2.07, 35.98], [-6.59, 2.07, 34.82], [-3.8, 2.07, 60.61], [-1.0, 2.07, 59.45], [-2.4, 0.73, 58.08], [-2.4, 3.41, 58.08], [-3.8, 2.07, 56.7], [-1.0, 2.07, 55.58], [-3.8, 2.07, 53.68], [-1.0, 2.07, 52.56], [-2.4, 0.73, 51.17], [-2.4, 3.41, 51.17], [-3.8, 2.07, 49.79], [-1.0, 2.07, 48.66], [-3.8, 2.07, 46.77], [-1.0, 2.07, 45.64], [-2.4, 0.73, 44.25], [-2.4, 3.41, 44.25], [-3.8, 2.07, 42.87], [-1.0, 2.07, 41.74], [-3.8, 2.07, 39.85], [-1.0, 2.07, 38.73], [-2.4, 0.73, 37.35], [-2.4, 3.42, 37.35], [-3.79, 2.07, 35.98], [-1.01, 2.08, 34.84], [-1.0, 4.76, 60.61], [-9.38, 4.76, 59.45], [-10.77, 3.42, 58.08], [-10.77, 0.73, 58.08], [-1.0, 4.76, 56.7], [-9.38, 4.76, 55.58], [-1.0, 4.76, 53.68], [-9.38, 4.76, 52.56], [-10.78, 3.41, 51.17], [-10.78, 0.73, 51.17], [-1.0, 4.76, 49.79], [-9.38, 4.76, 48.66], [-1.0, 4.76, 46.77], [-9.38, 4.76, 45.64], [-10.78, 3.41, 44.25], [-10.78, 0.73, 44.25], [-1.0, 4.76, 42.87], [-9.38, 4.76, 41.74], [-1.0, 4.76, 39.85], [-9.38, 4.76, 38.73], [-10.77, 3.42, 37.35], [-10.77, 0.73, 37.35], [-1.0, 4.76, 35.97], [-9.39, 4.75, 34.82], [-6.59, 4.76, 60.61], [-3.8, 4.76, 59.45], [-5.19, 3.42, 58.08], [-5.19, 0.73, 58.08], [-6.59, 4.76, 56.7], [-3.8, 4.76, 55.58], [-6.59, 4.76, 53.68], [-3.8, 4.76, 52.56], [-5.19, 3.41, 51.17], [-5.19, 0.73, 51.17], [-6.59, 4.76, 49.79], [-3.8, 4.76, 48.66], [-6.59, 4.76, 46.77], [-3.8, 4.76, 45.64], [-5.19, 3.41, 44.25], [-5.19, 0.73, 44.25], [-6.59, 4.76, 42.87], [-3.8, 4.76, 41.74], [-6.59, 4.76, 39.85], [-3.79, 4.76, 38.73], [-5.19, 3.42, 37.36], [-5.19, 0.72, 37.35], [-6.59, 4.76, 36.0], [-3.79, 4.75, 34.83]], "relaxed_positions_A": [[-6.51, 5.16, 6.59], [-6.52, 2.14, 6.61], [-4.66, 0.96, 8.21], [-4.65, 3.65, 9.2], [-6.52, 0.96, 10.18], [-6.52, 3.65, 11.17], [-4.65, 2.45, 12.76], [-4.65, 4.82, 12.8], [-6.52, 1.01, 16.01], [-6.52, 3.38, 16.04], [-4.65, 2.18, 17.64], [-4.65, 4.88, 18.61], [-6.52, 2.18, 19.6], [-6.52, 4.88, 20.58], [-4.65, 3.68, 22.18], [-4.65, 0.67, 22.21], [-6.52, 2.24, 25.42], [-6.52, 4.61, 25.45], [-4.65, 3.42, 27.05], [-4.66, 0.74, 28.03], [-6.52, 3.42, 29.02], [-6.51, 0.76, 30.0], [-4.69, 4.85, 31.49], [-4.6, 1.83, 31.73], [-2.79, 5.16, 6.59], [-2.8, 2.14, 6.61], [-0.93, 0.96, 8.21], [-0.93, 3.65, 9.2], [-2.79, 0.96, 10.18], [-2.79, 3.65, 11.17], [-0.93, 2.45, 12.76], [-0.93, 4.82, 12.8], [-2.79, 1.01, 16.01], [-2.79, 3.38, 16.04], [-0.93, 2.18, 17.64], [-0.93, 4.88, 18.61], [-2.79, 2.18, 19.6], [-2.79, 4.88, 20.58], [-0.93, 3.68, 22.18], [-0.93, 0.67, 22.21], [-2.79, 2.24, 25.42], [-2.79, 4.61, 25.45], [-0.93, 3.42, 27.05], [-0.93, 0.71, 28.02], [-2.79, 3.41, 29.02], [-2.79, 0.71, 30.0], [-0.93, 5.02, 31.79], [-0.93, 1.99, 31.44], [-10.24, 5.16, 6.59], [-10.24, 2.14, 6.61], [-8.38, 0.96, 8.21], [-8.38, 3.65, 9.2], [-10.24, 0.96, 10.18], [-10.24, 3.65, 11.17], [-8.38, 2.45, 12.76], [-8.38, 4.82, 12.8], [-10.24, 1.01, 16.01], [-10.24, 3.38, 16.04], [-8.38, 2.18, 17.64], [-8.38, 4.88, 18.61], [-10.24, 2.18, 19.6], [-10.24, 4.88, 20.58], [-8.38, 3.68, 22.18], [-8.38, 0.67, 22.21], [-10.24, 2.24, 25.42], [-10.24, 4.61, 25.45], [-8.38, 3.42, 27.05], [-8.38, 0.74, 28.03], [-10.24, 3.41, 29.02], [-10.24, 0.71, 30.0], [-8.33, 4.86, 31.51], [-8.44, 1.84, 31.71], [-9.38, 2.07, 60.66], [-6.59, 2.07, 59.49], [-7.98, 0.73, 58.12], [-7.98, 3.42, 58.12], [-9.38, 2.07, 56.75], [-6.59, 2.07, 55.63], [-9.38, 2.07, 53.73], [-6.59, 2.07, 52.61], [-7.98, 0.73, 51.22], [-7.98, 3.42, 51.22], [-9.38, 2.07, 49.83], [-6.59, 2.07, 48.71], [-9.38, 2.07, 46.81], [-6.59, 2.07, 45.69], [-7.98, 0.73, 44.3], [-7.98, 3.42, 44.3], [-9.38, 2.07, 42.91], [-6.59, 2.07, 41.79], [-9.38, 2.07, 39.89], [-6.59, 2.07, 38.77], [-7.98, 0.73, 37.38], [-7.98, 3.42, 37.38], [-9.38, 2.07, 36.0], [-6.58, 2.07, 34.82], [-3.8, 2.07, 60.66], [-1.0, 2.07, 59.49], [-2.4, 0.73, 58.12], [-2.4, 3.42, 58.12], [-3.8, 2.07, 56.75], [-1.0, 2.07, 55.63], [-3.79, 2.07, 53.73], [-1.0, 2.07, 52.61], [-2.4, 0.73, 51.22], [-2.4, 3.42, 51.22], [-3.8, 2.07, 49.83], [-1.0, 2.07, 48.71], [-3.79, 2.07, 46.81], [-1.0, 2.07, 45.69], [-2.4, 0.73, 44.3], [-2.4, 3.42, 44.3], [-3.8, 2.07, 42.91], [-1.0, 2.07, 41.79], [-3.79, 2.07, 39.89], [-1.0, 2.07, 38.76], [-2.4, 0.73, 37.38], [-2.4, 3.42, 37.38], [-3.79, 2.07, 35.99], [-1.0, 2.08, 34.84], [-1.0, 4.76, 60.66], [-9.38, 4.76, 59.49], [-10.77, 3.42, 58.12], [-10.77, 0.73, 58.12], [-1.0, 4.76, 56.75], [-9.38, 4.76, 55.63], [-1.0, 4.76, 53.73], [-9.38, 4.76, 52.61], [-10.78, 3.42, 51.22], [-10.78, 0.73, 51.22], [-1.0, 4.76, 49.83], [-9.38, 4.76, 48.71], [-1.0, 4.76, 46.81], [-9.38, 4.76, 45.69], [-10.78, 3.42, 44.3], [-10.78, 0.73, 44.3], [-1.0, 4.76, 42.91], [-9.38, 4.76, 41.79], [-1.0, 4.76, 39.89], [-9.38, 4.76, 38.77], [-10.77, 3.42, 37.38], [-10.77, 0.73, 37.38], [-1.0, 4.76, 35.99], [-9.39, 4.76, 34.82], [-6.59, 4.76, 60.66], [-3.79, 4.76, 59.49], [-5.19, 3.42, 58.12], [-5.19, 0.73, 58.12], [-6.59, 4.76, 56.75], [-3.79, 4.76, 55.63], [-6.59, 4.76, 53.73], [-3.79, 4.76, 52.61], [-5.19, 3.42, 51.22], [-5.19, 0.73, 51.22], [-6.59, 4.76, 49.83], [-3.79, 4.76, 48.71], [-6.59, 4.76, 46.81], [-3.79, 4.76, 45.69], [-5.19, 3.42, 44.3], [-5.19, 0.73, 44.3], [-6.59, 4.76, 42.91], [-3.79, 4.76, 41.79], [-6.59, 4.76, 39.89], [-3.79, 4.76, 38.76], [-5.19, 3.42, 37.38], [-5.19, 0.73, 37.38], [-6.59, 4.76, 36.01], [-3.78, 4.76, 34.82]], "largest_force_eV_per_A": 0.072}, "run_times": ["structure search with the learned potential PET-MAD and D3 (168 atoms): 201 s on 16 vCPUs (AMD EPYC).", "r²SCAN+rVV10 potentials and edges of a bulk crystal in our DFT code, 2 runs (6 to 8 atoms): 6 to 9 s each on 16 vCPUs (AMD EPYC, Intel Xeon).", "HSE06 band edges of a bulk crystal in our DFT code, 2 runs (6 to 8 atoms): 6 to 15 s each on 16 vCPUs (AMD EPYC).", "r²SCAN+rVV10 relaxation of a slab in our DFT code, 3 runs (72 to 168 atoms): 107 to 1,131 s each on 16 vCPUs (AMD EPYC, Intel Xeon).", "r²SCAN+rVV10 single point of a slab in our DFT code, 3 runs (72 to 168 atoms): 28 to 607 s each on 16 vCPUs (AMD EPYC, Intel Xeon)."]}